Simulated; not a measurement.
{"property": "migration barrier, by several methods", "host": "GaSb", "host_structure": "zinc-blende", "defect": "interstitial Si", "charge": 2, "unpaired_electrons": 0, "definition": "The highest point of the lowest path that was found on which the guest can travel without end in at least one direction, counted from the defect's lowest form (a form is a relaxed local minimum), at a fixed charge and spin. As for diffusion in equilibrium, the path needn't pass through that form, though a guest that starts there has to get out of it first. The guest may take a host atom's site while that atom stays beside it (within 3.3 Å for the lowest form, unless the path has a lower one, and about 4.7 Å on the way, or 0.3 Å more in the larger cell). It leaves out the energy to form the defect, and any trapping at others. That path is r²SCAN's, for travel in all three dimensions. A rough first look in r²SCAN tried the charges +4, +2 and 0, and set aside +4, for which it had no lowest form that held its carriers. This one was taken as the lowest of the rest over part of the gap. It needn't be the stable one at a given Fermi level.", "in_every_method": "The structures are r²SCAN's, in fixed supercells on the host's r²SCAN lattice, and the other methods' values are at those. A method shares the doubts of those that it builds on. There is no zero-point, thermal or spin–orbit term, and the two functionals have no added dispersion term. The values are for supercells with no spin polarisation, and a state with opposite moments on two parts of the defect can be lower. A charged cell has a uniform background, and no correction, which would nearly cancel in a barrier.", "check_against_measurements": "The measured barriers were of guests and vacancies, mostly in silicon, all under 2.1 eV, and none of a halogen. RPA+ and CCSD(T) came no nearer than r²SCAN. The search can miss a lower form or path, which no later method would mend, and a measured barrier can include trapping or be along a harder direction.", "methods": [{"method": "r²SCAN", "program": "dft", "how": "Plane-wave PAW DFT, on the host's r²SCAN lattice, with the supercell fixed and all atoms free. Forms were relaxed from many starts and joined by climbing-image elastic bands, in r²SCAN at 420 eV, in 64 sites with 2×2×2 k-points. The search then went on from its low forms and hops in 128 sites with one mean-value k-point. In all it took 94 relaxations and 56 bands in r²SCAN. r²SCAN's barrier is from single points on the deciding structures, at 520 eV with 2×2×2 k-points. Those runs were made earlier, and aren't among the times below.", "known_error": "It missed 20 measured barriers in covalent semiconductors by 0.11 eV on average (at worst 0.75 too low).", "barrier_eV": 1.35}, {"method": "HSE06", "program": "dft", "how": "r²SCAN's value, plus the change from r²SCAN to HSE06 in self-consistent single points, in 64 sites at 520 eV with 2×2×2 k-points.", "known_error": "It missed 20 measured barriers in covalent semiconductors by 0.14 eV on average (at worst 0.76 too low).", "barrier_eV": 1.47}, {"method": "RPA+ on r²SCAN's orbitals", "program": "dft", "how": "r²SCAN's value, plus the change from r²SCAN to exact exchange with random-phase correlation and a local short-range correction, evaluated once on r²SCAN's orbitals. That is for the whole cell of 64 sites at 500 eV, without the cores' correlation, at the one k-point (½, ½, 0).", "known_error": "It missed 19 measured barriers in covalent semiconductors by 0.11 eV on average (at worst 0.78 too low). Another k-point moved its change by up to 0.24 eV in a test with a small gap, and by 0.03 or less in four others.", "barrier_eV": 1.37, "each_run_with_its_scf": ["74.2 minutes on 32 vCPUs, with 29 GiB", "49.8 minutes on 32 vCPUs, with 29 GiB"]}, {"method": "RPA+ on HSE06's orbitals", "program": "dft", "how": "HSE06's value, plus the change from HSE06 to exact exchange with random-phase correlation and a local short-range correction, evaluated once on HSE06's orbitals. That is for the whole cell of 64 sites at 500 eV, without the cores' correlation, at the one k-point (½, ½, 0).", "known_error": "It missed 20 measured barriers in covalent semiconductors by 0.11 eV on average (at worst 0.77 too low). Other k-points moved its change by up to 0.05 eV in five hops in Si and Ge.", "doubts": ["Some of these results are doubtful; see the notes after them."], "barrier_eV": 1.4, "each_run_with_its_scf": ["92.4 minutes on 32 vCPUs, with 37 GiB", "40.6 minutes on 32 vCPUs, with 37 GiB"], "notes_on_the_results": {"doubts": ["The program warned of gap_may_close, as given below."]}}, {"method": "CCSD(T) embedded in RPA+", "program": "dft", "how": "The value in RPA+ on HSE06's orbitals, plus the change when coupled cluster with singles, doubles and perturbative triples replaces it for a region around the defect, in the same cell and at the same k-point. It keeps about 8 to 11 virtual natural orbitals for each occupied one, with an MP2 correction for more. The rest of the crystal stays in RPA+.", "known_error": "It missed 20 measured barriers in covalent semiconductors by 0.11 eV on average (at worst 0.73 too low). A larger region or more virtual orbitals moved it by up to 0.03 eV in five simple closed-shell hops.", "why_null": "It wasn't run, since a region of whole shells, with all the nearest neighbours of the atoms that change, would have over about 48 occupied orbitals, the limit that was set for these machines' memory.", "barrier_eV": null}], "warnings_in_those_runs": {"gap_may_close": "In an SCF for embedding: The band gap may be spurious or overestimated because this calculation uses exact exchange with too few k-points."}, "structures": {"about": "r²SCAN's places in the smaller cell, in Å, of the atoms near the change, at the minimum and then at the saddle, where like atoms are paired by nearness. The saddle needn't lie beside the minimum, so the arrows needn't show a single hop, and an atom's periodic image may be nearer to the guest than the place that is shown.", "unit_cell_ang": [[6.132, 0.0, 0.0], [0.0, 6.132, 0.0], [0.0, 0.0, 6.132]], "supercell_ang": [[0.0, 0.0, 12.265], [12.265, 0.0, 0.0], [0.0, 12.265, 0.0]], "atoms": ["Si 0.00 0.00 0.00 → 0.51 -0.13 -0.13", "Ga 1.59 1.60 1.60 → 0.47 1.58 1.58", "Sb -1.58 1.52 1.52 → -2.07 2.00 2.00", "Sb 1.52 1.52 -1.58 → 1.70 1.51 -1.72", "Sb 1.52 -1.58 1.52 → 1.70 -1.72 1.51", "Ga -3.09 3.08 -0.04 → -3.17 3.19 -0.06", "Ga -3.10 -0.05 3.08 → -3.17 -0.06 3.19", "Ga -0.07 3.14 3.15 → -0.20 3.38 3.38", "Sb -1.53 -1.53 -1.52 → -1.45 -1.38 -1.38", "Ga 3.14 3.14 -0.07 → 3.11 3.03 -0.04", "Ga 3.14 -0.07 3.14 → 3.11 -0.04 3.03", "Sb 1.53 4.64 1.53 → 1.46 4.50 1.52", "Sb 4.65 1.53 1.53 → 4.61 1.52 1.53", "Sb 1.53 1.53 4.65 → 1.46 1.52 4.51"]}, "run_times": ["r²SCAN single point, in the DFT code, 2 runs (65 atoms): 35 to 36 s each on 16 vCPUs (AMD EPYC).", "HSE06 single point, in the DFT code, 2 runs (65 atoms): 237 to 238 s each on 16 vCPUs (AMD EPYC).", "RPA+ single point on r²SCAN's orbitals, in the DFT code, 2 runs (65 atoms): 2,987 to 4,453 s each on 32 vCPUs (AMD EPYC, Intel Xeon).", "RPA+ single point on HSE06's orbitals, in the DFT code, 2 runs (65 atoms): 2,436 to 5,544 s each on 32 vCPUs (AMD EPYC, Intel Xeon)."]}